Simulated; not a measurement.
{"series": "Thermal ALD from RuCl4 and Si2H6", "what_changes": "the film or its face", "about": "These values are gathered from the members' own records, and the series may have further members that aren't given here. A pair of members is compared in the methods that have both. The methods disagree on it if two put it in opposite orders, each by more than any stated margin, and it's otherwise too close to tell if one is within that margin. Signs are counted likewise. A percentage is null where the mean size is within the margin. Agreement between methods doesn't show that they're right.", "quantities": [{"quantity": "the lowest temperature at which the film grows, limited or not, in K", "methods_and_checks": ["Our own mean-field simulations of thermal ALD on one face of the film, every 25 °C from 50 to 650 °C, with rate constants from plane-wave DFT: rev-vdW-DF2's structures and vibrations, and each functional's single points. Doses are 10 Pa of the precursor for 2 s and 100 Pa of each co-reactant for 10 s. optB88-vdW is close kin to rev-vdW-DF2, and RPBE has no dispersion, which can give a molecule a false barrier to landing. The model has only the film's own surface and buries free carbon only where a quantity says so, so it can miss the decomposition that ends a real window. It assumes that by-products never return, so that an uphill cycle can run, that a dose of Si or B limits itself, and that just one layer of a compound film can react in a cycle, and mixes freely. It also assumes that H and a co-reactant's own species don't crowd the precursor's, though in DFT's layers they do. Many windows rest on that, so a note gives rev-vdW-DF2's value with shared crowding where it differs. Each cycle has its own list of steps, whose choice can change a carbon-bearing precursor's growth hundreds of times, and decide whether there is any. A full layer can jam, since a step's products need their whole size in it, which can give a false lack of growth. Growth can be very sensitive to those sizes: making one residue 7% smaller cut one cycle's a hundredfold, and giving fragments that differ only in H their own sizes, in place of one, moved some onsets by over 200 K, in several functionals alike. Growth counts as the film's where it's near its composition, the precursor doesn't go on depositing with its residues, and no one foreign solid stays favoured, with over one atom a nm² of its foreign elements on the face, through all the doses (in unlimited growth, the precursor's) of the last cycle, or of most of the last ones where they swing. One usually is after some dose, so a real film may be impure. Growth doesn't count as self-limited where a longer dose of the precursor, or of a co-reactant with Al or Zn, was found to raise the deposit steeply, to several layers. All four functionals put every checked deposition from a halide, a carbonyl or RuO4 too far uphill, by about half of its enthalpy's mean size, so a lack of growth, or etching, may be false even where they agree. This model missed our pass mark against published processes (70% of each outcome right, and temperatures within 50 K, better than guessing their median and 75% in order). So did an earlier version, whose cases guided its changes. It ran at its own doses, on flat faces, and is fitted to no case, but wasn't built blind to any. Growth counted, self-limited or not, at any temperature that the paper tried, unless one foreign solid stayed favoured. The figures are rev-vdW-DF2's. Its new cases are too few for a pass. Of 6 processes that grew the metal, it grew it in 3, but all of those are just old cases with one more dose. In 6 that grew an oxide or a nitride, it grew no metal, but nothing else either. For 7 precursors, its temperatures of decomposition were a mean 219 K from the published ones (42% of the absolute temperature; +162 K with its sign), or 120 K (23%; +40 K) if their carbon can become graphite, against 85 K for guessing their median. Many of the published ones are only upper bounds, and one is disputed. On the old cases, which are no test of the changes, it grew the metal in 19 of the 24 that did (RPBE in 4, and rev-vdW-DF2 in 2 if every adsorbate crowds every other), and wrongly in 3 of the 11 that didn't. It was off by 78 K (16%; +58 K) in 18 lowest reported temperatures of growth, against 47 K for guessing, and by 267 K (50%; +255 K) in 8 of decomposition, or 126 K (24%; +37 K) with graphite, against 86 K. Temperatures outside 50 to 650 °C count as those ends, and without graphite 9 of the 15 precursors didn't decompose below 650 °C. Most of the processes that grew the metal burn the ligands of Ru, Rh or Ir, and none confirms the model's growth from a chloride, or of a silicide or an aluminide. The model also missed our pass mark on published processes for Co, Cu, Ni, Pt, W and four nitrides, with no silicide or aluminide among them. They were listed beforehand, but the model was then changed after runs on closely related cycles, and a few weren't calculated. In rev-vdW-DF2 it grew the metal in 13 of 15 that did (7 if every adsorbate crowds every other, and 4 in RPBE), though two of those were only a Cu precursor's own decomposition. The count stayed at 13 until more of nitrogen's steps were added, which made it 14, but that came after these results had been seen, so the gain is no test. It grew the metal in just 2 of 12 more that had been set aside as poorer tests. It grew a conducting nitride in 2 of 10 that did, and only from 450 °C. Of 28 that gave an oxide, another nitride or nothing, it wrongly grew the conductor in 11 (4 with that crowding), and nothing in 14. With O₂ or O₃ as the only co-reactant, all 12 processes of Co, Cu, Ni and W really gave oxides, but it gave the metal in 7. It was off by a mean 122 K (23% of the absolute temperature; +89 K with its sign) in 11 lowest reported temperatures of growth, most of all on the nitrides, against 79 K for guessing their median. In 11 temperatures of decomposition, many only bounds and none on Cu or Ni, it was off by 264 K (51%; +264 K), or 135 K (26%; +84 K) with graphite, against 66 K. Those figures count as 650 °C the 2 that didn't grow below that, and the 7 that didn't decompose (1 with graphite)."], "members": [{"member": "CsCl-type RuSi(110)", "note": "None up to 923 K in rev-vdW-DF2, optB88-vdW and RPBE. Any metal from the precursor by itself grows at this compound face's rates, though it would soon cover the face, so such growth may be false. RuCl3 (which is assumed to be as volatile as RuI3) leaves as fast as its vapour pressure in the model allows at 400 to 600 °C in rev-vdW-DF2; 375 to 600 °C in r²SCAN+rVV10; 425 to 625 °C in optB88-vdW. That rate is an upper bound, and the pressure can be several powers of ten off, so any etching, onset or end of growth there is unsure. Each functional takes free RuCl4 at its own lowest spin, with 0 unpaired electrons in rev-vdW-DF2, but 4 in r²SCAN+rVV10. On the face they all began from rev-vdW-DF2's spin, so one that favours another may bind it too weakly, by up to several tenths of an eV. At 50 °C in rev-vdW-DF2; 100 °C in r²SCAN+rVV10 the cycles don't settle, but swing, and their mean is given. Such swings need the model's uniform layer, and may not be real. Whether the film grows up to 400 °C in rev-vdW-DF2 is reversed if a metal atom can join or leave the film with one halogen, as at a kink. In rev-vdW-DF2 at 250 to 400 °C a dose converts or removes nearly all of the main solid in the one layer within reach, so with a deeper reach it might go on.", "r²SCAN+rVV10": 398.0}, {"member": "Ru(0001)", "note": "Perhaps lower in RPBE. With shared crowding, 723 K. The cycles already deposit from 323 K in rev-vdW-DF2 (solid Ru2Si3), 373 K in r²SCAN+rVV10 (solid Ru2Si3) and 323 K in optB88-vdW (solid Ru2Si3), and only the favouring of that solid keeps this from counting. How much of it would form wasn't calculated. At 275 °C rev-vdW-DF2 favours solid Ru2Si3 after Si2H6, by 1.09 eV an atom. The model keeps such atoms on top, for another dose to remove, so a real film may be less pure, or that solid. RuCl3 (which is assumed to be as volatile as RuI3) leaves as fast as its vapour pressure in the model allows at 400 to 575 °C in rev-vdW-DF2; 350 to 600 °C in r²SCAN+rVV10; 425 to 625 °C in optB88-vdW. That rate is an upper bound, and the pressure can be several powers of ten off, so any etching, onset or end of growth there is unsure. Each functional takes free RuCl4 at its own lowest spin, with 0 unpaired electrons in rev-vdW-DF2, but 4 in r²SCAN+rVV10. On the face they all began from rev-vdW-DF2's spin, so one that favours another may bind it too weakly, by up to several tenths of an eV.", "rev-vdW-DF2": 498.0, "r²SCAN+rVV10": 573.0, "optB88-vdW": 473.0, "RPBE": 323.0}]}, {"quantity": "the lowest temperature at which the precursor by itself goes on depositing its metal, or a carbide, nitride, oxide or phosphide of it, in K", "methods_and_checks": ["Our own mean-field simulations of thermal ALD on one face of the film, every 25 °C from 50 to 650 °C, with rate constants from plane-wave DFT: rev-vdW-DF2's structures and vibrations, and each functional's single points. Doses are 10 Pa of the precursor for 2 s and 100 Pa of each co-reactant for 10 s. optB88-vdW is close kin to rev-vdW-DF2, and RPBE has no dispersion, which can give a molecule a false barrier to landing. The model has only the film's own surface and buries free carbon only where a quantity says so, so it can miss the decomposition that ends a real window. It assumes that by-products never return, so that an uphill cycle can run, that a dose of Si or B limits itself, and that just one layer of a compound film can react in a cycle, and mixes freely. It also assumes that H and a co-reactant's own species don't crowd the precursor's, though in DFT's layers they do. Many windows rest on that, so a note gives rev-vdW-DF2's value with shared crowding where it differs. Each cycle has its own list of steps, whose choice can change a carbon-bearing precursor's growth hundreds of times, and decide whether there is any. A full layer can jam, since a step's products need their whole size in it, which can give a false lack of growth. Growth can be very sensitive to those sizes: making one residue 7% smaller cut one cycle's a hundredfold, and giving fragments that differ only in H their own sizes, in place of one, moved some onsets by over 200 K, in several functionals alike. Growth counts as the film's where it's near its composition, the precursor doesn't go on depositing with its residues, and no one foreign solid stays favoured, with over one atom a nm² of its foreign elements on the face, through all the doses (in unlimited growth, the precursor's) of the last cycle, or of most of the last ones where they swing. One usually is after some dose, so a real film may be impure. Growth doesn't count as self-limited where a longer dose of the precursor, or of a co-reactant with Al or Zn, was found to raise the deposit steeply, to several layers. All four functionals put every checked deposition from a halide, a carbonyl or RuO4 too far uphill, by about half of its enthalpy's mean size, so a lack of growth, or etching, may be false even where they agree. This model missed our pass mark against published processes (70% of each outcome right, and temperatures within 50 K, better than guessing their median and 75% in order). So did an earlier version, whose cases guided its changes. It ran at its own doses, on flat faces, and is fitted to no case, but wasn't built blind to any. Growth counted, self-limited or not, at any temperature that the paper tried, unless one foreign solid stayed favoured. The figures are rev-vdW-DF2's. Its new cases are too few for a pass. Of 6 processes that grew the metal, it grew it in 3, but all of those are just old cases with one more dose. In 6 that grew an oxide or a nitride, it grew no metal, but nothing else either. For 7 precursors, its temperatures of decomposition were a mean 219 K from the published ones (42% of the absolute temperature; +162 K with its sign), or 120 K (23%; +40 K) if their carbon can become graphite, against 85 K for guessing their median. Many of the published ones are only upper bounds, and one is disputed. On the old cases, which are no test of the changes, it grew the metal in 19 of the 24 that did (RPBE in 4, and rev-vdW-DF2 in 2 if every adsorbate crowds every other), and wrongly in 3 of the 11 that didn't. It was off by 78 K (16%; +58 K) in 18 lowest reported temperatures of growth, against 47 K for guessing, and by 267 K (50%; +255 K) in 8 of decomposition, or 126 K (24%; +37 K) with graphite, against 86 K. Temperatures outside 50 to 650 °C count as those ends, and without graphite 9 of the 15 precursors didn't decompose below 650 °C. Most of the processes that grew the metal burn the ligands of Ru, Rh or Ir, and none confirms the model's growth from a chloride, or of a silicide or an aluminide. The model also missed our pass mark on published processes for Co, Cu, Ni, Pt, W and four nitrides, with no silicide or aluminide among them. They were listed beforehand, but the model was then changed after runs on closely related cycles, and a few weren't calculated. In rev-vdW-DF2 it grew the metal in 13 of 15 that did (7 if every adsorbate crowds every other, and 4 in RPBE), though two of those were only a Cu precursor's own decomposition. The count stayed at 13 until more of nitrogen's steps were added, which made it 14, but that came after these results had been seen, so the gain is no test. It grew the metal in just 2 of 12 more that had been set aside as poorer tests. It grew a conducting nitride in 2 of 10 that did, and only from 450 °C. Of 28 that gave an oxide, another nitride or nothing, it wrongly grew the conductor in 11 (4 with that crowding), and nothing in 14. With O₂ or O₃ as the only co-reactant, all 12 processes of Co, Cu, Ni and W really gave oxides, but it gave the metal in 7. It was off by a mean 122 K (23% of the absolute temperature; +89 K with its sign) in 11 lowest reported temperatures of growth, most of all on the nitrides, against 79 K for guessing their median. In 11 temperatures of decomposition, many only bounds and none on Cu or Ni, it was off by 264 K (51%; +264 K), or 135 K (26%; +84 K) with graphite, against 66 K. Those figures count as 650 °C the 2 that didn't grow below that, and the 7 that didn't decompose (1 with graphite)."], "members": [{"member": "CsCl-type RuSi(110)", "note": "Any metal from the precursor by itself grows at this compound face's rates, though it would soon cover the face, so such growth may be false. RuCl3 (which is assumed to be as volatile as RuI3) leaves as fast as its vapour pressure in the model allows at 400 to 600 °C in rev-vdW-DF2; 375 to 600 °C in r²SCAN+rVV10; 425 to 625 °C in optB88-vdW. That rate is an upper bound, and the pressure can be several powers of ten off, so any etching, onset or end of growth there is unsure. Each functional takes free RuCl4 at its own lowest spin, with 0 unpaired electrons in rev-vdW-DF2, but 4 in r²SCAN+rVV10. On the face they all began from rev-vdW-DF2's spin, so one that favours another may bind it too weakly, by up to several tenths of an eV.", "rev-vdW-DF2": 548.0, "r²SCAN+rVV10": 573.0, "optB88-vdW": 548.0, "RPBE": 673.0}, {"member": "Ru(0001)", "note": "RuCl3 (which is assumed to be as volatile as RuI3) leaves as fast as its vapour pressure in the model allows at 400 to 575 °C in rev-vdW-DF2; 350 to 600 °C in r²SCAN+rVV10; 425 to 625 °C in optB88-vdW. That rate is an upper bound, and the pressure can be several powers of ten off, so any etching, onset or end of growth there is unsure. Each functional takes free RuCl4 at its own lowest spin, with 0 unpaired electrons in rev-vdW-DF2, but 4 in r²SCAN+rVV10. On the face they all began from rev-vdW-DF2's spin, so one that favours another may bind it too weakly, by up to several tenths of an eV.", "rev-vdW-DF2": 498.0, "r²SCAN+rVV10": 573.0, "optB88-vdW": 498.0, "RPBE": 698.0}], "agreement": {"all methods but RPBE": {"on_each_member's_sign": {"agree": 2, "disagree": 0}, "on_each_pair's_order": {"agree": 0, "disagree": 0, "too_close_to_tell": 1}}, "all methods": {"on_each_member's_sign": {"agree": 2, "disagree": 0}, "on_each_pair's_order": {"agree": 0, "disagree": 0, "too_close_to_tell": 1}}, "r²SCAN+rVV10 against rev-vdW-DF2": {"on_each_member's_sign": {"agree": 2, "disagree": 0}, "on_each_pair's_order": {"agree": 0, "disagree": 0, "too_close_to_tell": 1}, "mean_difference": 50.0, "mean_absolute_difference_as_percent_of_the_mean_size": 9.6, "mean_absolute_difference_in_changes_between_members_as_percent_of_their_mean_size": 100.0}, "optB88-vdW against rev-vdW-DF2": {"on_each_member's_sign": {"agree": 2, "disagree": 0}, "on_each_pair's_order": {"agree": 1, "disagree": 0}, "mean_difference": 0.0, "mean_absolute_difference_as_percent_of_the_mean_size": 0.0, "mean_absolute_difference_in_changes_between_members_as_percent_of_their_mean_size": 0.0}, "RPBE against rev-vdW-DF2": {"on_each_member's_sign": {"agree": 2, "disagree": 0}, "on_each_pair's_order": {"agree": 0, "disagree": 0, "too_close_to_tell": 1}, "mean_difference": 162.0, "mean_absolute_difference_as_percent_of_the_mean_size": 31.1, "mean_absolute_difference_in_changes_between_members_as_percent_of_their_mean_size": 150.0}}}, {"quantity": "the width of the film's window of self-limited growth up to 400 °C, in K (25 for each temperature in it)", "methods_and_checks": ["Our own mean-field simulations of thermal ALD on one face of the film, every 25 °C from 50 to 650 °C, with rate constants from plane-wave DFT: rev-vdW-DF2's structures and vibrations, and each functional's single points. Doses are 10 Pa of the precursor for 2 s and 100 Pa of each co-reactant for 10 s. optB88-vdW is close kin to rev-vdW-DF2, and RPBE has no dispersion, which can give a molecule a false barrier to landing. The model has only the film's own surface and buries free carbon only where a quantity says so, so it can miss the decomposition that ends a real window. It assumes that by-products never return, so that an uphill cycle can run, that a dose of Si or B limits itself, and that just one layer of a compound film can react in a cycle, and mixes freely. It also assumes that H and a co-reactant's own species don't crowd the precursor's, though in DFT's layers they do. Many windows rest on that, so a note gives rev-vdW-DF2's value with shared crowding where it differs. Each cycle has its own list of steps, whose choice can change a carbon-bearing precursor's growth hundreds of times, and decide whether there is any. A full layer can jam, since a step's products need their whole size in it, which can give a false lack of growth. Growth can be very sensitive to those sizes: making one residue 7% smaller cut one cycle's a hundredfold, and giving fragments that differ only in H their own sizes, in place of one, moved some onsets by over 200 K, in several functionals alike. Growth counts as the film's where it's near its composition, the precursor doesn't go on depositing with its residues, and no one foreign solid stays favoured, with over one atom a nm² of its foreign elements on the face, through all the doses (in unlimited growth, the precursor's) of the last cycle, or of most of the last ones where they swing. One usually is after some dose, so a real film may be impure. Growth doesn't count as self-limited where a longer dose of the precursor, or of a co-reactant with Al or Zn, was found to raise the deposit steeply, to several layers. All four functionals put every checked deposition from a halide, a carbonyl or RuO4 too far uphill, by about half of its enthalpy's mean size, so a lack of growth, or etching, may be false even where they agree. This model missed our pass mark against published processes (70% of each outcome right, and temperatures within 50 K, better than guessing their median and 75% in order). So did an earlier version, whose cases guided its changes. It ran at its own doses, on flat faces, and is fitted to no case, but wasn't built blind to any. Growth counted, self-limited or not, at any temperature that the paper tried, unless one foreign solid stayed favoured. The figures are rev-vdW-DF2's. Its new cases are too few for a pass. Of 6 processes that grew the metal, it grew it in 3, but all of those are just old cases with one more dose. In 6 that grew an oxide or a nitride, it grew no metal, but nothing else either. For 7 precursors, its temperatures of decomposition were a mean 219 K from the published ones (42% of the absolute temperature; +162 K with its sign), or 120 K (23%; +40 K) if their carbon can become graphite, against 85 K for guessing their median. Many of the published ones are only upper bounds, and one is disputed. On the old cases, which are no test of the changes, it grew the metal in 19 of the 24 that did (RPBE in 4, and rev-vdW-DF2 in 2 if every adsorbate crowds every other), and wrongly in 3 of the 11 that didn't. It was off by 78 K (16%; +58 K) in 18 lowest reported temperatures of growth, against 47 K for guessing, and by 267 K (50%; +255 K) in 8 of decomposition, or 126 K (24%; +37 K) with graphite, against 86 K. Temperatures outside 50 to 650 °C count as those ends, and without graphite 9 of the 15 precursors didn't decompose below 650 °C. Most of the processes that grew the metal burn the ligands of Ru, Rh or Ir, and none confirms the model's growth from a chloride, or of a silicide or an aluminide. The model also missed our pass mark on published processes for Co, Cu, Ni, Pt, W and four nitrides, with no silicide or aluminide among them. They were listed beforehand, but the model was then changed after runs on closely related cycles, and a few weren't calculated. In rev-vdW-DF2 it grew the metal in 13 of 15 that did (7 if every adsorbate crowds every other, and 4 in RPBE), though two of those were only a Cu precursor's own decomposition. The count stayed at 13 until more of nitrogen's steps were added, which made it 14, but that came after these results had been seen, so the gain is no test. It grew the metal in just 2 of 12 more that had been set aside as poorer tests. It grew a conducting nitride in 2 of 10 that did, and only from 450 °C. Of 28 that gave an oxide, another nitride or nothing, it wrongly grew the conductor in 11 (4 with that crowding), and nothing in 14. With O₂ or O₃ as the only co-reactant, all 12 processes of Co, Cu, Ni and W really gave oxides, but it gave the metal in 7. It was off by a mean 122 K (23% of the absolute temperature; +89 K with its sign) in 11 lowest reported temperatures of growth, most of all on the nitrides, against 79 K for guessing their median. In 11 temperatures of decomposition, many only bounds and none on Cu or Ni, it was off by 264 K (51%; +264 K), or 135 K (26%; +84 K) with graphite, against 66 K. Those figures count as 650 °C the 2 that didn't grow below that, and the 7 that didn't decompose (1 with graphite)."], "members": [{"member": "CsCl-type RuSi(110)", "note": "Any metal from the precursor by itself grows at this compound face's rates, though it would soon cover the face, so such growth may be false. RuCl3 (which is assumed to be as volatile as RuI3) leaves as fast as its vapour pressure in the model allows at 400 to 600 °C in rev-vdW-DF2; 375 to 600 °C in r²SCAN+rVV10; 425 to 625 °C in optB88-vdW. That rate is an upper bound, and the pressure can be several powers of ten off, so any etching, onset or end of growth there is unsure. Each functional takes free RuCl4 at its own lowest spin, with 0 unpaired electrons in rev-vdW-DF2, but 4 in r²SCAN+rVV10. On the face they all began from rev-vdW-DF2's spin, so one that favours another may bind it too weakly, by up to several tenths of an eV. At 50 °C in rev-vdW-DF2; 100 °C in r²SCAN+rVV10 the cycles don't settle, but swing, and their mean is given. Such swings need the model's uniform layer, and may not be real. Whether the film grows up to 400 °C in rev-vdW-DF2 is reversed if a metal atom can join or leave the film with one halogen, as at a kink. In rev-vdW-DF2 at 250 to 400 °C a dose converts or removes nearly all of the main solid in the one layer within reach, so with a deeper reach it might go on.", "rev-vdW-DF2": 0.0, "optB88-vdW": 0.0, "RPBE": 0.0}, {"member": "Ru(0001)", "note": "With shared crowding, 0 K. At 275 °C rev-vdW-DF2 favours solid Ru2Si3 after Si2H6, by 1.09 eV an atom. The model keeps such atoms on top, for another dose to remove, so a real film may be less pure, or that solid. RuCl3 (which is assumed to be as volatile as RuI3) leaves as fast as its vapour pressure in the model allows at 400 to 575 °C in rev-vdW-DF2; 350 to 600 °C in r²SCAN+rVV10; 425 to 625 °C in optB88-vdW. That rate is an upper bound, and the pressure can be several powers of ten off, so any etching, onset or end of growth there is unsure. Each functional takes free RuCl4 at its own lowest spin, with 0 unpaired electrons in rev-vdW-DF2, but 4 in r²SCAN+rVV10. On the face they all began from rev-vdW-DF2's spin, so one that favours another may bind it too weakly, by up to several tenths of an eV.", "optB88-vdW": 150.0, "RPBE": 375.0}]}]}